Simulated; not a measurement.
{"formula": "Nb(PF6)F4", "space_group": "P-1", "property": "Bader charges", "method": {"name": "r²SCAN+rVV10, with Bader's analysis of the density", "program": "our DFT code", "known_error": "In our tests on over 100 crystals, our DFT code's and VASP's mean charges of an element differed by 0.01 e in the median, and by about 0.3 e at most, in perchlorates, where our DFT code's match a calculation with all the electrons."}, "notes": ["Sites are numbered by element in the order of the structure's list, and are given only where an element's atoms differ by 0.05 e or more.", "A Bader charge is not an oxidation state: in a salt it's usually smaller, and in an alloy it also counts how the atoms share the space.", "Our own script averages the atoms' charges, and gives any maximum of the density on a bond between two like atoms of a non-metal or metalloid to those atoms.", "The remaining notes are on the crystal's structure and ground state.", "The gap of a halide in r²SCAN+rVV10 is typically 25 to 35% too narrow, by our tests."], "structure": {"cell": {"a": 5.52, "b": 6.625, "c": 9.214, "alpha": 88.96, "beta": 72.94, "gamma": 78.21}, "sites": [["Nb", "2i", 0.1689, 0.3632, 0.2269], ["P", "2i", 0.4627, 0.262, 0.6919], ["F", "2i", 0.0071, 0.2097, 0.1401], ["F", "2i", 0.0943, 0.2792, 0.4233], ["F", "2i", 0.1592, 0.5963, 0.1163], ["F", "2i", 0.2233, 0.4571, 0.6622], ["F", "2i", 0.276, 0.1082, 0.7177], ["F", "2i", 0.3005, 0.8961, 0.2817], ["F", "2i", 0.3547, 0.549, 0.3383], ["F", "2i", 0.3609, 0.3424, 0.8651], ["F", "2i", 0.4393, 0.7795, 0.4849], ["F", "2i", 0.499, 0.2262, 0.1365]], "relaxed_in": "r²SCAN+rVV10", "starting_structure": "a guess, made by putting other elements into another crystal's structure, and relaxing or resizing it with learned potentials"}, "values": {"mean_charges_e": {"Nb": 3.11, "P": 3.99, "F": -0.71}, "charges_of_unlike_sites_e": {"F1": -0.56, "F2": -0.58, "F3": -0.58, "F4": -0.79, "F5": -0.81, "F6": -0.82, "F7": -0.79, "F8": -0.82, "F9": -0.8, "F10": -0.57}, "mean_basin_volumes_Å3": {"Nb": 9.0, "P": 2.2, "F": 14.0}}, "ground_state": {"method": "r²SCAN+rVV10", "program": "our DFT code", "energy_above_hull_meV_per_atom": 36, "magnetic_order": "none"}, "notes_on_the_results": {"notes": ["The basins leave out 4% of the cell, where the density is under 0.001 electrons per bohr³."]}, "run_times": {"this_property": ["Our DFT code, r²SCAN+rVV10 single point with Bader charges (24 atoms, 140 k-points): 30 s on 16 vCPUs (AMD EPYC)."]}}